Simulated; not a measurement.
{"property": "nucleation of a metal on a surface: a small cluster, flat against heaped", "metal": "Nb", "atoms": 3, "substrate": "bare AlN(10-10)", "series": ["Nb clusters on bare AlN(10-10), by the number of atoms", "Clusters of 3 atoms on bare AlN(10-10), by the metal", "Clusters of 3 Nb atoms, by the substrate"], "slab": "The slab was cut from the bulk crystal, with 4 bilayers and a bare, relaxed back. The lowest 2 are held. Its cell has 96 atoms.", "method": "Plane-wave PAW DFT, with a dipole correction, a 2×2 k-mesh and 0.03 eV of Gaussian smearing, from which the energies are extrapolated to none. r²SCAN+rVV10 (cutoff 510 eV) chose the structures. PBEsol (510 eV) and rev-vdW-DF2 (510 eV) relaxed those again wherever they give a value, with no wider search. All are on r²SCAN+rVV10's lattice. In the DFT code each final energy had a search for lower electronic states with collinear spins, which doesn't try every magnetic order. There is no spin–orbit, zero-point or thermal term, and no vibrations were calculated. The free atom is in each method's lowest state, which needn't be the real atom's.", "search": "The learned potentials PET-MAD-S v1.6.0 and PET-OMat-S v1.0.0 (with D3) and a third one relaxed 370 random, grown and altered starts, and any that split or came within 4.3 Å of its periodic image was dropped. r²SCAN+rVV10 at 450 eV on a 1×1 k-mesh shifted off Γ began to relax 11 of their low structures, and went on with 3, of which 2 had the full settings. A potential also chose some of the relaxations' steps, but every structure here ends on DFT's own forces (at most 0.06 eV/Å, or 0.08 in the other relaxed methods). In PBEsol and rev-vdW-DF2 the lone adatom is a lower one, at another site or spin than the one that is printed, from a separate search for its diffusion in the same cell. The clusters had no such search, so that is left out of the agreement on the binding's sign.", "definitions": "A cluster is heaped if an atom sits on top of others, or stands over 1.2 Å above one and clearly further from the slab, so an upright one counts. Any other is called flat, and can be tilted, puckered or even three-dimensional. Either may be a saddle. One under which a bond of the slab has parted counts apart, as reacted. Reactions, alloying and defects weren't searched for. But for their difference, the energies are of the lower of flat and heaped, and a positive binding is a gain.", "known_errors": "This method missed our own marks against measurements. In r²SCAN+rVV10, dimers' binding on metals had a median error of 47% (0.09 eV; always guessing the measured median gives 34%), too strong in 6 of 14, with the right sign in 10 of 11 changes over 0.1 eV. Lone atoms' binding, nearly all on metals, had a median error of 26% (0.53 eV; always guessing the measured median gives 15%), too strong in 21 of 26, with the right sign in 48 of 62 changes over 0.1 eV. Whether the flat cluster of six is the lower gave the observed wetting in 50 of 59 pairs, and wrongly said 'wets' in 9 and 'does not wet' in 0, while guessing that metals alone are wetted gets 50. No nitride, silica or passivated face was among these. A search of twice the effort from another seed, on 25 random pairs of this sort, ended over 0.1 eV lower for 8 of 129 structures and as much higher for 1 (by at most 1.2 eV, or 11% of that one's binding against free atoms). It found 6 forms that the first hadn't, and missed 3. With a denser mesh (and a metal one layer thicker) or a wider sheet, the binding per atom of 12 clusters of four against free atoms moved by at most 0.09 eV (2%). Heaped less flat moved by at most 0.11 eV (10% of its mean size), but for one case whose new search missed the lowest heap, by 2.0 eV.", "doubts": ["Some of these results are doubtful; see the notes after them."], "note": "Its flat form's atoms differ in height by 1.0 Å, so that form isn't a level layer.", "energies_eV": {"heaped less flat, for the whole cluster (positive if flat is lower)": {"r²SCAN+rVV10": 1.67, "PBEsol": 1.64, "rev-vdW-DF2": 1.48}, "binding per atom, against lone adatoms": {"r²SCAN+rVV10": 1.17, "PBEsol": 1.38, "rev-vdW-DF2": 1.29}, "binding of the last atom, against a lone adatom": {"r²SCAN+rVV10": 2.29, "PBEsol": 2.71, "rev-vdW-DF2": 2.48}, "energy per atom over the bulk metal": {"r²SCAN+rVV10": 1.86, "PBEsol": 1.94, "rev-vdW-DF2": 1.88}, "binding per atom, against free atoms": {"r²SCAN+rVV10": 4.9, "PBEsol": 5.76, "rev-vdW-DF2": 5.47}}, "agreement_on_the_sign": {"heaped less flat, for the whole cluster (positive if flat is lower)": "all 3 methods agree"}, "structures_in_r²SCAN+rVV10": {"surface_cell_ang": [[10.56, 0.0], [-4.69, 8.77]], "flat": {"shape": "planar", "raised_atoms": 0, "distances_between_neighbours_ang": [2.38, 2.4], "each_atom's_nearest_in_the_slab_ang": ["N 2.11, N 2.12", "Al 2.80, Al 2.81", "N 2.14, N 2.14"], "heights_over_the_clean_slab's_highest_atom_but_H_ang": [1.6, 2.52, 1.53], "largest_move_of_a_slab_atom_but_H_ang": 0.41, "bader_charge_e": 0.9, "atoms'_Hirshfeld_moments_muB": [0.8, -0.6, 0.8], "moment_of_the_cell_muB": 1.0, "highest_filled_and_lowest_empty_level_on_the_mesh_from_the_vacuum_eV": [-3.68, -3.27], "binding_within_the_cluster_lifted_off_and_frozen_eV": 4.9, "binding_of_that_frozen_cluster_to_the_slab_eV": 9.79, "distance_to_its_periodic_image_ang": 5.6, "atoms_from_its_middle_ang": ["Nb -1.03 1.94 -0.28", "Nb 0.00 0.00 0.63", "Nb 1.02 -1.93 -0.35"], "nearest_slab_atoms_ang": ["N 0.17 2.73 -1.83", "N -2.37 1.38 -1.82", "N 2.51 -1.64 -1.86", "N -0.05 -3.00 -1.87", "Al 0.94 -1.77 -2.95", "Al -1.39 2.59 -2.88", "Al 1.09 1.00 -1.75", "Al -1.44 -0.35 -1.74", "Al 3.39 -3.30 -1.83", "Al 0.84 -4.63 -1.90", "N 0.07 -0.15 -2.89"]}, "heaped": {"shape": "planar", "raised_atoms": 1, "distances_between_neighbours_ang": [2.34, 2.47, 2.64], "each_atom's_nearest_in_the_slab_ang": ["Al 2.64, Al 2.64, N 2.70, N 2.81, N 2.81, Al 2.82", "N 2.30, N 2.31", "Al 4.02"], "heights_over_the_clean_slab's_highest_atom_but_H_ang": [1.66, 1.75, 3.71], "largest_move_of_a_slab_atom_but_H_ang": 0.22, "bader_charge_e": 0.24, "atoms'_Hirshfeld_moments_muB": [-0.6, 0.9, 0.8], "moment_of_the_cell_muB": 1.0, "highest_filled_and_lowest_empty_level_on_the_mesh_from_the_vacuum_eV": [-4.0, -3.05], "binding_within_the_cluster_lifted_off_and_frozen_eV": 6.86, "binding_of_that_frozen_cluster_to_the_slab_eV": 6.16, "distance_to_its_periodic_image_ang": 7.3, "atoms_from_its_middle_ang": ["Nb 0.60 -1.10 -0.71", "Nb -0.64 1.23 -0.62", "Nb 0.05 -0.12 1.33"], "nearest_slab_atoms_ang": ["N 0.38 2.43 -2.30", "N -2.22 1.04 -2.29", "Al 1.32 0.81 -2.38", "Al -1.40 -0.64 -2.38", "N 0.27 -0.49 -3.33", "N 0.08 -3.33 -2.34", "N 2.74 -1.91 -2.34", "Al 1.15 -2.14 -3.28", "Al -1.20 2.26 -3.25"]}}, "lone_adatom": {"binding_against_the_free_atom_eV": {"r²SCAN+rVV10": 3.73, "PBEsol": 4.39, "rev-vdW-DF2": 4.18}, "in_r²SCAN+rVV10": {"each_atom's_nearest_in_the_slab_ang": ["N 2.15, N 2.15"], "heights_over_the_clean_slab's_highest_atom_but_H_ang": [1.61], "largest_move_of_a_slab_atom_but_H_ang": 0.28, "bader_charge_e": 0.42, "atoms'_Hirshfeld_moments_muB": [2.3], "moment_of_the_cell_muB": 3.0, "highest_filled_and_lowest_empty_level_on_the_mesh_from_the_vacuum_eV": [-3.71, -2.79]}}, "free_atom's_unpaired_electrons": {"r²SCAN+rVV10": 5.0, "PBEsol": 5.0, "rev-vdW-DF2": 5.0, "HSE06+D3(BJ)": 5.0}, "bulk_metal_cohesive_energy_eV": {"r²SCAN+rVV10": 6.76, "PBEsol": 7.7, "rev-vdW-DF2": 7.34}, "clean_slab_in_r²SCAN+rVV10": {"band_edges_from_the_vacuum_on_a_2x2_mesh_through_Gamma_eV": [-5.83, -2.68]}, "other_runs": "Those of the lone adatom, the clean slab and the other references are in this pair's record of two atoms, and each smaller cluster's in its own.", "notes_on_the_results": {"doubts": ["The program questioned the state or energy of the free atom in PBEsol (fractionally_occupied_shell) and the free atom in rev-vdW-DF2 (fractionally_occupied_shell)."]}, "run_times": ["relaxations with a learned potential, and not DFT, 4 runs (99 atoms): 1 to 13 s each on one shared H100.", "search for a cluster's structures on the learned potential PET-MAD-S v1.6.0 (99 atoms): 468 s on 8 vCPUs (AMD EPYC).", "search for a cluster's structures on the learned potential PET-OMat-S v1.0.0 (99 atoms): 313 s on 8 vCPUs (Intel Xeon).", "r²SCAN+rVV10 points of a first look at a cluster, in the DFT code, 6 runs (99 atoms): 13 to 23 s each on one H100.", "r²SCAN+rVV10 points of a first look at a cluster (first steps chosen on PET-OMat-S v1.0.0, corrected to them), in the DFT code, 3 runs (99 atoms): 20 to 24 s each on one H100.", "r²SCAN+rVV10 points of a first look at a cluster (first steps chosen on PET-MAD-S v1.6.0, corrected to them), in the DFT code, 2 runs (99 atoms): 24 to 28 s each on one H100.", "r²SCAN+rVV10 points that relax a cluster (first steps chosen on PET-MAD-S v1.6.0, corrected to them), in the DFT code, 2 runs (99 atoms): 24 to 34 s each on one H100.", "r²SCAN+rVV10 points that relax a cluster (first steps chosen on PET-OMat-S v1.0.0, corrected to them), in the DFT code (99 atoms): 22 s on one H100.", "r²SCAN+rVV10 points that relax a cluster, with the search for lower states (first steps chosen on PET-MAD-S v1.6.0, corrected to them), in the DFT code (99 atoms): 38 s on one H100.", "r²SCAN+rVV10 points that relax a cluster, with the search for lower states (first steps chosen on PET-OMat-S v1.0.0, corrected to them), in the DFT code (99 atoms): 36 s on one H100.", "PBEsol points that relax a cluster, with the search for lower states (first steps chosen on PET-MAD-S v1.6.0, corrected to them), in the DFT code (99 atoms): 37 s on one H100.", "rev-vdW-DF2 points that relax a cluster, with the search for lower states (first steps chosen on PET-MAD-S v1.6.0, corrected to them), in the DFT code (99 atoms): 39 s on one H100.", "r²SCAN+rVV10 single points of a cluster lifted off its slab, with the search for lower states, in the DFT code, 2 runs (3 atoms): 13 to 27 s each on one H100.", "PBEsol points that relax a cluster, with the search for lower states (first steps chosen on PET-OMat-S v1.0.0, corrected to them), in the DFT code (99 atoms): 24 s on one H100.", "rev-vdW-DF2 points that relax a cluster, with the search for lower states (first steps chosen on PET-OMat-S v1.0.0, corrected to them), in the DFT code (99 atoms): 28 s on one H100."]}